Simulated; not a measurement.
{"formula": "Ca3Si4P6", "space_group": "P2_1/m", "property": "band gap", "method": {"name": "HSE06, without phonons or spin–orbit coupling, but for the values that name the coupling", "program": "dft"}, "notes": ["HSE06's band edges were sought on its k-mesh, at points where the ground state's bands lie at or near their edges, and where its own levels pointed to a narrower gap. So a place that symmetry doesn't fix is usually taken from those bands, and is only rough.", "Coordinates of k are in the reciprocal axes of the conventional cell."], "structure": {"cell": {"a": 7.275, "b": 7.096, "c": 10.765, "beta": 99.85}, "sites": [["Ca", "2e", 0.0034, 0.25, 0.0211], ["Ca", "2e", 0.4167, 0.25, 0.6632], ["Ca", "2e", 0.9098, 0.25, 0.6482], ["Si", "2e", 0.3216, 0.25, 0.3151], ["Si", "2e", 0.8358, 0.25, 0.3166], ["Si", "4f", 0.4758, 0.5767, 0.9038], ["P", "2e", 0.113, 0.25, 0.4446], ["P", "2e", 0.6076, 0.25, 0.4366], ["P", "4f", 0.1891, 0.0028, 0.8118], ["P", "4f", 0.2824, 0.5028, 0.1869]], "relaxed_in": "r²SCAN", "starting_structure": "a guess, made by putting other elements into another crystal's structure, and relaxing or resizing it with learned potentials"}, "values": {"band_gap_eV": 0.88, "gap_type": "indirect", "valence_top_at": "near k = (0.27, 0, −0.08)", "conduction_bottom_at": "Γ", "least_direct_gap_eV": 1.04, "least_direct_gap_at": "near k = (0.06, 0, −0.04)", "band_gap_with_spin_orbit_eV": 0.89}, "ground_state": {"method": "r²SCAN", "program": "dft", "energy_above_hull_meV_per_atom": 59, "band_gap_eV": 0.56, "magnetic_order": "none"}, "notes_on_the_results": {"notes": ["At their nearest, the two edges' k-points lie 0.23 Å⁻¹ apart.", "The gap with spin–orbit coupling is HSE06's, plus the 0.01 eV that the coupling adds to the gap in r²SCAN on this structure."], "on_the_method": {"known_error": "In our tests on 27 semiconductors to which it gave under 1 eV, HSE06 missed the measured gap by 0.2 eV on average."}}, "run_times": {"this_property": ["HSE06 single point with band energies (26 atoms, 36 k-points, bands at 6 k-points): 38 s on 32 vCPUs (AMD EPYC).", "r²SCAN+SOC single point with band energies (26 atoms, 36 k-points, with a search for the band edges over many further k-points): 34 s on 16 vCPUs (AMD EPYC).", "Together these used 29 vCPU-minutes.", "Of these, the runs added for a study of the band edges with spin–orbit coupling (methods run: r²SCAN+SOC) used 9.1 vCPU-minutes.", "A calculation may also rest on runs that weren't added for it."]}}